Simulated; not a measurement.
{"property": "nucleation of a metal on a surface: a small cluster, flat against heaped", "metal": "Ru", "atoms": 5, "substrate": "a free monolayer of MoS₂, with one top S in 16 missing", "series": ["Ru clusters on a free monolayer of MoS₂, with one top S in 16 missing, by the number of atoms", "Clusters of 5 atoms on a free monolayer of MoS₂, with one top S in 16 missing, by the metal", "Clusters of 5 Ru atoms, by the substrate"], "slab": "The sheet has the bulk crystal's lattice, and one atom is held so that it can't drift. Its cell has 47 atoms.", "method": "Plane-wave PAW DFT, with a dipole correction, a 2×2 k-mesh and 0.03 eV of Gaussian smearing, from which the energies are extrapolated to none. r²SCAN+rVV10 (cutoff 450 eV) chose the structures. PBEsol (420 eV) and rev-vdW-DF2 (420 eV) relaxed those again wherever they give a value, with no wider search. All are on r²SCAN+rVV10's lattice. In the DFT code each final energy had a search for lower electronic states with collinear spins, which doesn't try every magnetic order. There is no spin–orbit, zero-point or thermal term, and no vibrations were calculated. The free atom is in each method's lowest state, which needn't be the real atom's.", "search": "The learned potentials PET-MAD-S v1.6.0 and PET-OMat-S v1.0.0 (with D3) and a third one relaxed 510 random, grown and altered starts, and any that split or came within 4.3 Å of its periodic image was dropped. r²SCAN+rVV10 at 450 eV on a 1×1 k-mesh shifted off Γ began to relax 22 of their low structures, and went on with 7, of which 2 had the full settings. A potential also chose some of the relaxations' steps, but every structure here ends on DFT's own forces (at most 0.06 eV/Å, or 0.08 in the other relaxed methods).", "definitions": "A cluster is heaped if an atom sits on top of others, or stands over 1.2 Å above one and clearly further from the slab, so an upright one counts. Any other is called flat, and can be tilted, puckered or even three-dimensional. Either may be a saddle. One under which a bond of the slab has parted counts apart, as reacted. Reactions, alloying and defects weren't searched for. But for their difference, the energies are of the lower of flat and heaped, and a positive binding is a gain.", "known_errors": "This method missed our own marks against measurements. In r²SCAN+rVV10, dimers' binding on metals had a median error of 47% (0.09 eV; always guessing the measured median gives 34%), too strong in 6 of 14, with the right sign in 10 of 11 changes over 0.1 eV. Lone atoms' binding, nearly all on metals, had a median error of 26% (0.53 eV; always guessing the measured median gives 15%), too strong in 21 of 26, with the right sign in 48 of 62 changes over 0.1 eV. Whether the flat cluster of six is the lower gave the observed wetting in 50 of 59 pairs, and wrongly said 'wets' in 9 and 'does not wet' in 0, while guessing that metals alone are wetted gets 50. No nitride, silica or passivated face was among these. A search of twice the effort from another seed, on 25 random pairs of this sort, ended over 0.1 eV lower for 8 of 129 structures and as much higher for 1 (by at most 1.2 eV, or 11% of that one's binding against free atoms). It found 6 forms that the first hadn't, and missed 3. With a denser mesh (and a metal one layer thicker) or a wider sheet, the binding per atom of 12 clusters of four against free atoms moved by at most 0.09 eV (2%). Heaped less flat moved by at most 0.11 eV (10% of its mean size), but for one case whose new search missed the lowest heap, by 2.0 eV.", "doubts": ["The lone adatom sits in the cell's one vacancy, so a binding against lone adatoms or smaller clusters sets one cluster on one vacancy against parts that each have their own. It's far weaker than the binding of an atom that arrives over the perfect sheet, and a negative value doesn't mean that the atoms repel.", "Some of these results are doubtful; see the notes after them."], "energies_eV": {"heaped less flat, for the whole cluster (positive if flat is lower)": {"r²SCAN+rVV10": -1.31, "PBEsol": -1.14, "rev-vdW-DF2": -1.68}, "binding per atom, against lone adatoms": {"r²SCAN+rVV10": -0.42, "PBEsol": 0.13, "rev-vdW-DF2": 0.02}, "binding of the last atom, against a lone adatom": {"r²SCAN+rVV10": -0.15, "PBEsol": 0.56, "rev-vdW-DF2": 0.52}, "energy per atom over the bulk metal": {"r²SCAN+rVV10": 2.23, "PBEsol": 2.21, "rev-vdW-DF2": 2.14}, "binding per atom, against free atoms": {"r²SCAN+rVV10": 4.44, "PBEsol": 5.56, "rev-vdW-DF2": 5.02}, "binding against two clusters, of 3 and 2 atoms": {"r²SCAN+rVV10": 0.45, "PBEsol": 0.78, "rev-vdW-DF2": 1.07}}, "agreement_on_the_sign": {"heaped less flat, for the whole cluster (positive if flat is lower)": "all 3 methods agree", "binding per atom, against lone adatoms": "the methods disagree"}, "structures_in_r²SCAN+rVV10": {"surface_cell_ang": [[12.69, 0.0], [-6.35, 10.99]], "flat": {"shape": "planar", "raised_atoms": 0, "distances_between_neighbours_ang": [2.41, 2.47, 2.52, 2.71, 2.76, 2.81, 2.93], "each_atom's_nearest_in_the_slab_ang": ["S 2.20, S 2.49", "S 2.13, S 2.30, S 2.31", "S 2.17, S 2.30, S 2.41", "S 2.27, S 2.50", "S 2.39, S 2.41, Mo 2.49"], "heights_over_the_clean_slab's_highest_atom_but_H_ang": [1.34, 1.19, 1.29, 1.21, 0.59], "largest_move_of_a_slab_atom_but_H_ang": 0.16, "bader_charge_e": 0.91, "atoms'_Hirshfeld_moments_muB": [1.1, -0.7, 1.0, 1.3, 1.0], "moment_of_the_cell_muB": 4.0, "highest_filled_and_lowest_empty_level_on_the_mesh_from_the_vacuum_eV": [-4.72, -4.41], "binding_within_the_cluster_lifted_off_and_frozen_eV": 11.49, "binding_of_that_frozen_cluster_to_the_slab_eV": 9.42, "distance_to_its_periodic_image_ang": 7.4, "atoms_from_its_middle_ang": ["Ru -0.67 -0.56 0.21", "Ru -2.26 1.91 0.07", "Ru 0.55 1.86 0.16", "Ru 1.79 -0.61 0.08", "Ru 0.59 -2.60 -0.53"], "nearest_slab_atoms_ang": ["S -0.85 1.05 -1.28", "S 2.30 1.20 -1.18", "S -2.50 3.88 -1.09", "S -4.10 1.13 -1.08", "S -0.95 -4.31 -1.18", "S 0.67 3.91 -1.09", "S 2.21 -4.28 -1.15", "S -2.49 -1.63 -1.11", "Mo 0.67 -3.50 -2.86", "S 3.78 -1.60 -1.07", "Mo 2.23 -0.69 -2.69", "Mo -2.53 2.05 -2.74", "Mo 0.70 2.10 -2.77", "Mo -0.89 -0.79 -2.72"]}, "heaped": {"shape": "three-dimensional", "raised_atoms": 2, "distances_between_neighbours_ang": [2.23, 2.32, 2.32, 2.35, 2.53, 2.53, 2.56, 2.56, 3.26, 3.26], "each_atom's_nearest_in_the_slab_ang": ["S 2.35, S 2.38", "S 2.35, S 2.38", "S 2.32, S 2.32", "S 3.81", "S 3.81"], "heights_over_the_clean_slab's_highest_atom_but_H_ang": [1.14, 1.14, 1.23, 3.18, 3.18], "largest_move_of_a_slab_atom_but_H_ang": 0.11, "bader_charge_e": 0.73, "atoms'_Hirshfeld_moments_muB": [0.0, 0.0, -0.5, 1.3, 1.3], "moment_of_the_cell_muB": 2.0, "highest_filled_and_lowest_empty_level_on_the_mesh_from_the_vacuum_eV": [-4.48, -4.03], "binding_within_the_cluster_lifted_off_and_frozen_eV": 14.19, "binding_of_that_frozen_cluster_to_the_slab_eV": 8.03, "distance_to_its_periodic_image_ang": 10.1, "atoms_from_its_middle_ang": ["Ru -1.18 0.90 -0.83", "Ru 1.17 0.90 -0.84", "Ru 0.00 -1.37 -0.74", "Ru -1.11 -0.22 1.21", "Ru 1.12 -0.21 1.20"], "nearest_slab_atoms_ang": ["S -1.60 -2.53 -1.97", "S 1.60 -2.52 -1.97", "S -1.54 2.91 -1.99", "S 1.54 2.91 -1.99", "S -3.12 0.21 -2.00", "S 3.13 0.21 -2.00", "Mo 0.00 -1.60 -3.55", "Mo 1.56 1.11 -3.62", "Mo -1.56 1.11 -3.62"]}}, "lone_adatom": {"binding_against_the_free_atom_eV": {"r²SCAN+rVV10": 4.86, "PBEsol": 5.43, "rev-vdW-DF2": 4.99}, "in_r²SCAN+rVV10": {"each_atom's_nearest_in_the_slab_ang": ["Mo 2.63, Mo 2.64, Mo 2.65"], "heights_over_the_clean_slab's_highest_atom_but_H_ang": [0.27], "largest_move_of_a_slab_atom_but_H_ang": 0.07, "bader_charge_e": 0.11, "atoms'_Hirshfeld_moments_muB": [1.9], "moment_of_the_cell_muB": 2.0, "highest_filled_and_lowest_empty_level_on_the_mesh_from_the_vacuum_eV": [-5.21, -4.23]}}, "free_atom's_unpaired_electrons": {"r²SCAN+rVV10": 4.0, "PBEsol": 4.0, "rev-vdW-DF2": 4.0, "HSE06+D3(BJ)": 4.0}, "bulk_metal_cohesive_energy_eV": {"r²SCAN+rVV10": 6.67, "PBEsol": 7.77, "rev-vdW-DF2": 7.16}, "clean_slab_in_r²SCAN+rVV10": {"band_edges_from_the_vacuum_on_a_3x3_mesh_through_Gamma_eV": [-6.02, -4.85]}, "other_runs": "Those of the lone adatom, the clean slab and the other references are in this pair's record of two atoms, and each smaller cluster's in its own.", "notes_on_the_results": {"doubts": ["With 4 Ru a reacted structure lies lower in r²SCAN+rVV10, so the intact ones that the energies use are only metastable."]}, "run_times": ["relaxations with a learned potential, and not DFT, 5 runs (52 atoms): 1 to 28 s each on one shared H100.", "search for a cluster's structures on the learned potential PET-MAD-S v1.6.0 (52 atoms): 456 s on 8 vCPUs (AMD EPYC).", "search for a cluster's structures on the learned potential PET-OMat-S v1.0.0 (52 atoms): 362 s on 8 vCPUs (AMD EPYC).", "r²SCAN+rVV10 points of a first look at a cluster, in the DFT code, 13 runs (52 atoms): 186 to 386 s each on 8 vCPUs (AMD EPYC, Intel Xeon).", "r²SCAN+rVV10 points of a first look at a cluster (first steps chosen on PET-OMat-S v1.0.0, corrected to them), in the DFT code, 5 runs (52 atoms): 255 to 494 s each on 8 vCPUs (AMD EPYC, Intel Xeon).", "r²SCAN+rVV10 points of a first look at a cluster (first steps chosen on PET-MAD-S v1.6.0, corrected to them), in the DFT code, 4 runs (52 atoms): 332 to 758 s each on 8 vCPUs (AMD EPYC, Intel Xeon).", "r²SCAN+rVV10 points that relax a cluster (first steps chosen on PET-OMat-S v1.0.0, corrected to them), in the DFT code, 2 runs (52 atoms): 184 to 417 s each on 8 vCPUs (AMD EPYC).", "r²SCAN+rVV10 points that relax a cluster, in the DFT code, 5 runs (52 atoms): 125 to 240 s each on 8 vCPUs (AMD EPYC).", "r²SCAN+rVV10 points that relax a cluster, with the search for lower states (first steps chosen on PET-OMat-S v1.0.0, corrected to them), in the DFT code (52 atoms): 653 s on 16 vCPUs (AMD EPYC).", "r²SCAN+rVV10 points that relax a cluster, with the search for lower states, in the DFT code (52 atoms): 559 s on 16 vCPUs (AMD EPYC).", "PBEsol points that relax a cluster, with the search for lower states (first steps chosen on PET-OMat-S v1.0.0, corrected to them), in the DFT code (52 atoms): 229 s on 16 vCPUs (AMD EPYC).", "rev-vdW-DF2 points that relax a cluster, with the search for lower states (first steps chosen on PET-OMat-S v1.0.0, corrected to them), in the DFT code (52 atoms): 391 s on 16 vCPUs (AMD EPYC).", "r²SCAN+rVV10 single points of a cluster lifted off its slab, with the search for lower states, in the DFT code, 2 runs (5 atoms): 603 to 684 s each on 8 vCPUs (Intel Xeon).", "PBEsol points that relax a cluster, with the search for lower states, in the DFT code (52 atoms): 294 s on 16 vCPUs (AMD EPYC).", "rev-vdW-DF2 points that relax a cluster, with the search for lower states, in the DFT code (52 atoms): 348 s on 16 vCPUs (AMD EPYC)."]}